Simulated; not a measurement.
{"series": "Adsorption of the radicals CH3, NH2, OH and F on TiN(111), with a full layer of F in the places of the next N", "what_changes": "the element", "about": "These values are gathered from the members' own records, and the series may have further members that aren't given here. A pair of members is compared in the methods that have both. The methods disagree on it if two put it in opposite orders, each by more than any stated margin, and it's otherwise too close to tell if one is within that margin. Signs are counted likewise. A percentage is null where the mean size is within the margin. Agreement between methods doesn't show that they're right.", "quantities": [{"quantity": "adsorption energy, in eV", "methods_and_checks": ["Plane-wave PAW DFT, with one adsorbate in a periodic slab's cell. A learned potential proposed the poses, r²SCAN+rVV10 relaxed the best, and the other functionals took its lowest structure, which they relaxed again on metals and left as it was elsewhere, so another form may be lower in them. Each value is for the lowest structure found in which the adsorbate stays whole, counted from the clean slab and the free adsorbate, and is negative for binding. A member that reacted in every start, or in effect in its lowest structure, is missing. Reactions weren't searched for and no barrier was calculated, so a member with no remark on a lower product may be only metastable too. Members can also differ in their cell, as each one's coverage shows, and unlike surfaces in their slab's thickness and in how fully they're ended."], "members": [{"member": "NH2", "note": "1.1 per nm²; N bonded to the surface's Ti at 2.15 Å, with 6 Ti–F bonds of the slab opened; its class is unchecked against measurements", "r²SCAN+rVV10": -2.08, "rev-vdW-DF2": -1.9, "vdW-DF2": -1.61, "RPBE": -1.18}, {"member": "OH", "note": "1.1 per nm²; O bonded to the surface's Ti at 2.11 Å, with 4 Ti–F bonds of the slab opened; the search also met a lower product of a reaction, at -3.78 eV in r²SCAN+rVV10; its class is unchecked against measurements", "r²SCAN+rVV10": -3.42, "rev-vdW-DF2": -3.24, "vdW-DF2": -3.04, "RPBE": -2.55}, {"member": "F", "note": "1.1 per nm²; F bonded to the surface's Ti at 2.01 Å, with 3 Ti–F bonds of the slab opened; its class is unchecked against measurements", "r²SCAN+rVV10": -4.13, "rev-vdW-DF2": -3.98, "vdW-DF2": -3.88, "RPBE": -3.39}], "agreement": {"margin": 0.05, "all methods": {"on_each_member's_sign": {"agree": 3, "disagree": 0}, "on_each_pair's_order": {"agree": 3, "disagree": 0}}, "rev-vdW-DF2 against r²SCAN+rVV10": {"on_each_member's_sign": {"agree": 3, "disagree": 0}, "on_each_pair's_order": {"agree": 3, "disagree": 0}, "mean_difference": 0.17, "mean_absolute_difference_as_percent_of_the_mean_size": 5.3, "mean_absolute_difference_in_changes_between_members_as_percent_of_their_mean_size": 1.5}, "vdW-DF2 against r²SCAN+rVV10": {"on_each_member's_sign": {"agree": 3, "disagree": 0}, "on_each_pair's_order": {"agree": 3, "disagree": 0}, "mean_difference": 0.367, "mean_absolute_difference_as_percent_of_the_mean_size": 11.4, "mean_absolute_difference_in_changes_between_members_as_percent_of_their_mean_size": 10.7}, "RPBE against r²SCAN+rVV10": {"on_each_member's_sign": {"agree": 3, "disagree": 0}, "on_each_pair's_order": {"agree": 3, "disagree": 0}, "mean_difference": 0.837, "mean_absolute_difference_as_percent_of_the_mean_size": 26.1, "mean_absolute_difference_in_changes_between_members_as_percent_of_their_mean_size": 7.8}}}]}